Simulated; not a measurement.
{"series": "The wires of RuSi (CsCl type) along [110]", "what_changes": "the diameter, and with it the cross-section's shape and any surplus element", "about": "These values are gathered from the members' own records, and the series may have further members that aren't given here. A pair of members is compared in the methods that have both. The methods disagree on it if two put it in opposite orders, each by more than any stated margin, and it's otherwise too close to tell if one is within that margin. Signs are counted likewise. A percentage is null where the mean size is within the margin. Agreement between methods doesn't show that they're right.", "quantities": [{"quantity": "the ballistic conductance per area along [110], in 1/(fΩ m²)", "methods_and_checks": [{"for": ["0.48 nm, of Ru3Si3", "0.96 nm, of Ru12Si12"], "about": "Plane-wave DFT in VASP, for perfect, free-standing cuts through the crystal, relaxed in r²SCAN in their shortest repeat, and scaled to each other method's lattice. PBEsol+SOC has spin–orbit coupling. Sizes are nominal. The ballistic conductance counts the open channels at 300 K, and isn't a resistivity. It hasn't been checked against measurements."}, {"for": ["0.55 nm, of Ru4Si4", "0.78 nm, of Ru8Si8"], "about": "Plane-wave DFT in VASP, for perfect, free-standing cuts through the crystal, relaxed in r²SCAN in their shortest repeat, and scaled to each other method's lattice. Sizes are nominal. The ballistic conductance counts the open channels at 300 K, and isn't a resistivity. It hasn't been checked against measurements."}], "members": [{"member": "0.48 nm, of Ru3Si3", "note": "In r²SCAN, PBEsol, RPBE and PBEsol+SOC it has a gap, so only thermal carriers conduct, and their number is very unsure, as these functionals usually underestimate gaps. The work function is then counted from within that gap.", "r²SCAN": 0.167, "PBEsol": 0.135, "RPBE": 0.132, "PBEsol+SOC": 0.19}, {"member": "0.55 nm, of Ru4Si4", "note": "It has moments in r²SCAN, unlike the bulk in these runs. r²SCAN tends to overestimate a metal's moments, so they may be too large or spurious.", "r²SCAN": 0.868, "PBEsol": 0.813, "RPBE": 0.864}, {"member": "0.78 nm, of Ru8Si8", "note": "It has moments in r²SCAN, unlike the bulk in these runs. r²SCAN tends to overestimate a metal's moments, so they may be too large or spurious.", "r²SCAN": 0.749, "PBEsol": 1.0, "RPBE": 0.928}, {"member": "0.96 nm, of Ru12Si12", "r²SCAN": 0.75, "PBEsol": 0.751, "RPBE": 0.731, "PBEsol+SOC": 0.751}], "agreement": {"margin": 0.01, "all methods": {"on_each_member's_sign": {"agree": 4, "disagree": 0}, "on_each_pair's_order": {"agree": 4, "disagree": 1, "too_close_to_tell": 1}}, "PBEsol against r²SCAN": {"on_each_member's_sign": {"agree": 4, "disagree": 0}, "on_each_pair's_order": {"agree": 4, "disagree": 1, "too_close_to_tell": 1}, "mean_difference": 0.0412, "mean_absolute_difference_as_percent_of_the_mean_size": 13.4, "mean_absolute_difference_in_changes_between_members_as_percent_of_their_mean_size": 45.2}, "RPBE against r²SCAN": {"on_each_member's_sign": {"agree": 4, "disagree": 0}, "on_each_pair's_order": {"agree": 4, "disagree": 1, "too_close_to_tell": 1}, "mean_difference": 0.0303, "mean_absolute_difference_as_percent_of_the_mean_size": 9.4, "mean_absolute_difference_in_changes_between_members_as_percent_of_their_mean_size": 31.2}, "PBEsol+SOC against r²SCAN": {"on_each_member's_sign": {"agree": 2, "disagree": 0}, "on_each_pair's_order": {"agree": 1, "disagree": 0}, "mean_difference": 0.012, "mean_absolute_difference_as_percent_of_the_mean_size": 2.6, "mean_absolute_difference_in_changes_between_members_as_percent_of_their_mean_size": 3.8}}}, {"quantity": "the excess energy over the bulk and any surplus element, for the nominal surface, in J/m²", "methods_and_checks": [{"for": ["0.48 nm, of Ru3Si3", "0.96 nm, of Ru12Si12"], "about": "Plane-wave DFT in VASP, for perfect, free-standing cuts through the crystal, relaxed in r²SCAN in their shortest repeat, and scaled to each other method's lattice. PBEsol+SOC has spin–orbit coupling. Sizes are nominal. The ballistic conductance counts the open channels at 300 K, and isn't a resistivity. It hasn't been checked against measurements."}, {"for": ["0.55 nm, of Ru4Si4", "0.78 nm, of Ru8Si8"], "about": "Plane-wave DFT in VASP, for perfect, free-standing cuts through the crystal, relaxed in r²SCAN in their shortest repeat, and scaled to each other method's lattice. Sizes are nominal. The ballistic conductance counts the open channels at 300 K, and isn't a resistivity. It hasn't been checked against measurements."}], "members": [{"member": "0.48 nm, of Ru3Si3", "note": "In r²SCAN, PBEsol, RPBE and PBEsol+SOC it has a gap, so only thermal carriers conduct, and their number is very unsure, as these functionals usually underestimate gaps. The work function is then counted from within that gap.", "r²SCAN": 2.5, "PBEsol": 2.75, "RPBE": 2.08}, {"member": "0.55 nm, of Ru4Si4", "note": "It has moments in r²SCAN, unlike the bulk in these runs. r²SCAN tends to overestimate a metal's moments, so they may be too large or spurious.", "r²SCAN": 2.7, "PBEsol": 2.95, "RPBE": 2.29}, {"member": "0.78 nm, of Ru8Si8", "note": "It has moments in r²SCAN, unlike the bulk in these runs. r²SCAN tends to overestimate a metal's moments, so they may be too large or spurious.", "r²SCAN": 2.43, "PBEsol": 2.7, "RPBE": 2.07}, {"member": "0.96 nm, of Ru12Si12", "r²SCAN": 2.25, "PBEsol": 2.51, "RPBE": 1.91}], "agreement": {"margin": 0.03, "all methods": {"on_each_member's_sign": {"agree": 4, "disagree": 0}, "on_each_pair's_order": {"agree": 5, "disagree": 0, "too_close_to_tell": 1}}, "PBEsol against r²SCAN": {"on_each_member's_sign": {"agree": 4, "disagree": 0}, "on_each_pair's_order": {"agree": 6, "disagree": 0}, "mean_difference": 0.257, "mean_absolute_difference_as_percent_of_the_mean_size": 10.4, "mean_absolute_difference_in_changes_between_members_as_percent_of_their_mean_size": 4.9}, "RPBE against r²SCAN": {"on_each_member's_sign": {"agree": 4, "disagree": 0}, "on_each_pair's_order": {"agree": 5, "disagree": 0, "too_close_to_tell": 1}, "mean_difference": -0.383, "mean_absolute_difference_as_percent_of_the_mean_size": 15.5, "mean_absolute_difference_in_changes_between_members_as_percent_of_their_mean_size": 20.4}}}]}